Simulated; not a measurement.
{"formula": "LiBa3TcO6", "space_group": "C2/c", "property": "Bader charges", "method": {"name": "r²SCAN, with Bader's analysis of the density", "program": "our DFT code", "known_error": "In our tests on over 100 crystals, our DFT code's and VASP's mean charges of an element differed by 0.01 e in the median, and by about 0.3 e at most, in perchlorates, where our DFT code's match a calculation with all the electrons."}, "notes": ["Sites are numbered by element in the order of the structure's list, and are given only where an element's atoms differ by 0.05 e or more.", "A Bader charge is not an oxidation state: in a salt it's usually smaller, and in an alloy it also counts how the atoms share the space.", "Our own script averages the atoms' charges, and gives any maximum of the density on a bond between two like atoms of a non-metal or metalloid to those atoms.", "The remaining notes are on the crystal's structure and ground state.", "r²SCAN can choose the wrong magnetic order, or give one to a crystal that really has none."], "caution": "The crystal's structure or ground state is in some doubt; see the notes after the results.", "values": {"mean_charges_e": {"Li": 0.91, "Ba": 1.54, "Tc": 2.26, "O": -1.3}, "charges_of_unlike_sites_e": {"O1": -1.34, "O2": -1.28, "O3": -1.27}, "mean_basin_volumes_Å3": {"Li": 3.7, "Ba": 23.2, "Tc": 9.6, "O": 14.8}}, "structure": {"cell": {"a": 9.764, "b": 10.202, "c": 6.924, "beta": 95.08}, "sites": [["Li", "4e", 0, 0.7392, 0.25], ["Ba", "4e", 0, 0.1074, 0.25], ["Ba", "8f", 0.1742, 0.4289, 0.3917], ["Tc", "4c", 0.25, 0.25, 0], ["O", "8f", 0.067, 0.3399, 0.0325], ["O", "8f", 0.1428, 0.0951, 0.9136], ["O", "8f", 0.2347, 0.3136, 0.7334]], "relaxed_in": "r²SCAN", "starting_structure": "a guess, made by putting other elements into another crystal's structure, and relaxing or resizing it with learned potentials"}, "ground_state": {"method": "r²SCAN", "program": "our DFT code", "energy_above_hull_meV_per_atom": 4, "magnetic_order": "ferromagnetic", "kind_of_order_is_decided_in_this_method": false}, "notes_on_the_results": {"notes": ["The remaining notes are on the crystal's structure and ground state.", "The crystal's relaxation began in space group R-3c with 22 atoms in the primitive cell, and didn't keep that symmetry.", "Without a U, the gap in r²SCAN of a compound with moments on an open d shell can be several times too narrow."]}, "run_times": {"this_property": ["Our DFT code, r²SCAN single point with Bader charges (44 atoms, 64 k-points, spin-polarised): 3.8 min on 16 vCPUs (AMD EPYC)."]}}